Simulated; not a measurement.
{"material": "C2/m TaAs₂(20-1) on P-4m2 Ga₂AsP(100) [zincblende (110)]", "family": "metals on semiconductors and insulators", "design": {"substrate": "Ga2AsP", "film": "TaAs2", "fit": 1}, "method": "One abrupt interface between two stoichiometric slabs in vacuum, at 0 K, with the film strained to the substrate. Indices are on the axes of each space group's standard setting. Each crystal was relaxed beforehand in r²SCAN+rVV10 in VASP. The learned potential PET-MAD ranked its faces and endings, and with D3 chose the arrangement, and but for magnetic metals and some other magnets set the film's thinning and inner displacements and each slab's far face, which DFT holds as they are. r²SCAN+rVV10 in our DFT code (PAW, 480 eV, dipole correction) relaxed up to 6 Å on each side of the interface, and the same atoms of each slab alone, for up to three pairs of endings. The values are those of the pair with the highest work of separation less the cost of its two cuts, which is the potential's less what the bare slabs gain in DFT. Band edges are those of the unstrained bulk crystals in HSE06, plus any spin–orbit shift from r²SCAN in VASP, lined up by the atoms' potentials in each slab's middle, and followed to the interface along any field there.", "check_against_measurements": {"summary": "The barriers were compared with published measurements on 249 pairs, whatever face was measured and with a pair's two barriers related by its measured gap, and were 0.45 eV off for electrons and 0.53 for holes (root mean square), with the largest misses on wide gaps. Their differences between two substrates under one metal beat predicting none, though for electrons only narrowly without the gaps of over 5 eV, but those between two metals on one substrate didn't: they were 0.44 eV off against 0.38, though 70% of those measured at 0.2 eV or more had the right sign. The works were compared with those of 62 pairs, mostly from liquid drops on ceramics or glass and then raised by 28% (the median by which the solid metals' calculated surface energies exceed their liquids' measured surface tensions), and were 0.76 J/m² too high on average, most of all on nitrides, SiC and diamond, and their differences were worse than predicting none (1.04 against 0.54 J/m²). The dipole is unchecked. Where two metals' barriers were calculated to differ by 0.65 eV or more, the measured difference was typically a third of that, so a ranking of metals is the calculation's, and may not hold in real contacts. The 25 electron barriers that were calculated at 0.6 eV or less, with 1.5 eV or more for holes, were 0.5 eV too low on average. About a fifth of the library was added after this comparison: most of its magnets, ordered alloys and semimetals, every crystal of over 24 atoms, and those with Pr, Nd or a noble gas. Eleven electron barriers with those metals, seven of them Cr's, were then 0.77 eV off, or 0.43 without Cr on BN, which was 2.2 eV too low. Three more were stopped unfinished.", "properties": {"electron barrier": {"bar": "missed, with an error in a change of substrate of 0.63 eV, against a bar of 0.40 and 1.31 for predicting no change", "least_change_taken_as_resolved": "0.65 eV"}, "hole barrier": {"bar": "missed, with an error in a change of substrate of 0.80 eV, against a bar of 0.40 and 1.71 for predicting no change", "least_change_taken_as_resolved": "0.8 eV"}}, "failed": {"a barrier's change between two metals on one substrate": "an error of 0.44 eV, against a bar of 0.40 and 0.38 for predicting no change", "work of separation": "an error in a change of 1.04 J/m², against a bar of 0.45 and 0.54 for predicting no change"}}, "known_limit": "Against measurements of liquid metals on crystals with a gap, this method's works of separation did worse than predicting no change. They are those of ideal, clean faces, and can be many times the measured ones, above all on diamond, SiC and nitrides.", "warnings": ["Under this face, Ga₂AsP's ordered cell has planes with unlike shares of As and P, where a random alloy's are alike. So its bare levels and the values belong to this ordering and ending, and needn't be the alloy's.", "Ga₂AsP is a small ordered cell, which stands for a crystal whose mixed atoms are usually disordered. Its gap and band edges may differ from a random one's by a few tenths of an eV.", "Nothing tests how far the two crystals would react in time, or whether this interface could be grown. Other faces, endings or oxygen contents can give very different values."], "caution": "Some of these results are doubtful; see the notes after them.", "substrate": {"formula": "Ga2AsP", "space_group": "P-4m2", "lattice_lengths_A": [3.912, 3.912, 5.561], "face": "(100)", "cells_in_the_ending": 1, "outer_planes_before_relaxing": "GaP, GaAs at 2.0 Å", "on_the_relaxed_bare_face": "each element's outermost atom lies at a depth of 0.0 Å for P, 0.5 Å for Ga and 2.1 Å for As", "hse06_gap_eV": 1.76, "r2scan_rvv10_gap_without_spin_orbit_coupling_eV": 1.45, "spin_orbit_coupling_included": true, "bare_ionisation_energy_eV": 5.4, "bare_electron_affinity_eV": 3.64}, "film": {"formula": "TaAs2", "space_group": "C2/m", "lattice_lengths_A": [9.348, 3.406, 7.78], "face": "(20-1)", "cells_in_the_ending": 1, "outer_planes_before_relaxing": "As₂, Ta at 0.8 Å, Ta at 1.9 Å, As₂ at 2.6 Å", "on_the_relaxed_bare_face": "each element's outermost atom lies at a depth of 0.0 Å for As and 0.9 Å for Ta", "note": "The lattice lengths are the unstrained crystal's, and the bare levels the strained film's.", "bare_work_function_eV": 5.51}, "fit": "5 cells of TaAs₂(20-1) on 5 of Ga₂AsP(100), with [1-12] along [011], in 108.8 Å² and 210 atoms; the film is strained by −1.7% and −4.4% in the plane and +1.6% along its normal", "values": {"electron_barrier_eV": 0.91, "hole_barrier_eV": 0.85, "work_of_separation_J_per_m2": 0.93, "shortest_distance_across_A": 2.33, "interface_dipole_eV": 0.97}, "standard_errors": {}, "definitions": {"electron_barrier_eV": "The substrate's conduction edge less the Fermi level.", "hole_barrier_eV": "The Fermi level less the substrate's valence edge.", "work_of_separation_J_per_m2": "The energy to part the interface into two relaxed slabs, with the film still strained.", "shortest_distance_across_A": "The shortest distance between an atom of the substrate and one of the film.", "interface_dipole_eV": "How far joining raises the film's levels against the substrate's, from where a common vacuum level puts them."}, "search": ["the learned potential PET-MAD, with D3's dispersion, relaxed 32 placings of 2 pairs of endings, and has a work of separation of 1.10 J/m² for this one", "Ga₂AsP ends, before relaxing and in one cell of its face, in GaP, GaAs at 2.0 Å", "TaAs₂ ends, before relaxing and in one cell of its face, in As₂, Ta at 0.8 Å, Ta at 1.9 Å, As₂ at 2.6 Å", "Ga₂AsP's indices are on its ordered cell's axes, and its (100) is the (110) face of its parent zincblende"], "other_endings": ["in the same DFT with Ga₂AsP ending in GaAs, GaP at 2.0 Å, which ranks 0.13 J/m² behind: electron barrier 0.82 eV, hole barrier 0.94 eV, dipole +1.07 eV and work of separation 0.80 J/m², with a bare ionisation energy of 5.38 eV for Ga₂AsP and As–As nearest across (its joined cell's furthest atom, of Ga, moved 0.52 Å)"], "bonding": "shortest distance across 2.33 Å (As–P, the film's atom first); contacts within 1.17 times their covalent radii and 0.7 Å of both atoms' shortest: As–P 2.8 per nm² at 2.33–2.52 Å, As–Ga 4.6 per nm² at 2.41–2.56 Å, Ta–P 1.8 per nm² at 2.81–2.95 Å", "structure": {"cell_A": [[3.912, 5.561, 0.0], [-11.737, 11.122, 0.0], [0.0, 0.0, 50.4]], "symbols": "Ga As Ga P Ga As Ga P Ga As Ga P Ga As Ga P Ga As Ga P Ga As Ga P Ga As Ga P Ga As Ga P Ga As Ga P Ga As Ga P Ga As Ga P Ga As Ga P Ga As Ga P Ga As Ga P Ga As Ga P Ga As Ga P Ga As Ga P Ga As Ga P Ga As Ga P Ga As Ga P Ga As Ga P Ga As Ga P Ga As Ga P Ga As Ga P Ga As Ga P Ga As Ga P Ga As Ga P Ga As Ga P Ga As Ga P Ga As Ga P As As Ta Ta As As As As Ta Ta As As As As Ta Ta As As As As Ta Ta As As As As Ta Ta As As As As Ta Ta As As As As Ta Ta As As As As Ta Ta As As As As Ta Ta As As As As Ta Ta As As As As Ta Ta As As As As Ta Ta As As As As Ta Ta As As As As Ta Ta As As As As Ta Ta As As", "substrate_atoms": 120, "positions_from_the_learned_potential_A": [[-9.78, 10.11, 7.87], [-7.82, 11.29, 7.14], [-7.82, 12.56, 9.26], [-5.86, 13.91, 9.41], [-9.78, 9.71, 11.36], [-7.82, 11.16, 11.3], [-7.82, 12.56, 13.28], [-5.87, 13.9, 13.28], [-9.78, 9.68, 15.24], [-7.82, 11.12, 15.24], [-7.82, 12.56, 17.2], [-5.87, 13.9, 17.2], [-9.78, 9.68, 19.15], [-7.82, 11.12, 19.15], [-7.82, 12.56, 21.11], [-5.87, 13.9, 21.11], [-9.78, 9.68, 23.06], [-7.82, 11.12, 23.06], [-7.78, 12.58, 25.01], [-5.8, 13.91, 24.99], [-9.7, 9.87, 26.79], [-7.78, 11.31, 27.07], [-7.87, 13.1, 28.77], [-5.81, 14.27, 28.78], [-1.96, 10.11, 7.87], [-3.91, 5.73, 7.14], [-3.91, 7.0, 9.26], [-1.95, 8.34, 9.41], [-1.95, 9.71, 11.36], [-3.91, 5.6, 11.3], [-3.91, 7.0, 13.28], [-1.96, 8.34, 13.28], [-1.96, 9.68, 15.24], [-3.91, 5.56, 15.24], [-3.91, 7.0, 17.2], [-1.96, 8.34, 17.2], [-1.96, 9.68, 19.15], [-3.91, 5.56, 19.15], [-3.91, 7.0, 21.11], [-1.96, 8.34, 21.11], [-1.96, 9.68, 23.06], [-3.91, 5.56, 23.06], [-3.88, 6.99, 25.07], [-1.97, 8.4, 25.07], [-1.87, 9.73, 27.09], [-3.82, 5.56, 27.08], [-3.73, 7.09, 28.94], [-1.68, 8.4, 29.0], [-5.87, 10.11, 7.87], [-3.91, 11.29, 7.14], [-3.91, 12.56, 9.26], [-5.86, 8.34, 9.41], [-5.86, 9.71, 11.36], [-3.91, 11.16, 11.3], [-3.91, 12.56, 13.28], [-5.87, 8.34, 13.28], [-5.87, 9.68, 15.24], [-3.91, 11.12, 15.24], [-3.91, 12.56, 17.2], [-5.87, 8.34, 17.2], [-5.87, 9.68, 19.15], [-3.91, 11.12, 19.15], [-3.91, 12.56, 21.11], [-5.87, 8.34, 21.11], [-5.87, 9.68, 23.06], [-3.91, 11.12, 23.06], [-3.88, 12.52, 25.04], [-5.87, 8.34, 25.07], [-5.91, 9.72, 27.03], [-3.93, 11.07, 27.0], [-4.1, 12.65, 28.78], [-5.91, 8.17, 28.84], [1.96, 4.55, 7.87], [0.0, 0.17, 7.14], [0.01, 1.43, 9.26], [-9.78, 13.91, 9.41], [1.96, 4.15, 11.36], [0.0, 0.04, 11.3], [-0.0, 1.44, 13.28], [1.96, 2.78, 13.28], [1.96, 4.12, 15.24], [0.0, 0.0, 15.24], [-0.0, 1.44, 17.2], [1.96, 2.78, 17.2], [1.96, 4.12, 19.15], [0.0, 0.0, 19.15], [-0.0, 1.44, 21.11], [1.96, 2.78, 21.11], [1.96, 4.12, 23.06], [0.0, 0.0, 23.06], [-0.08, 1.45, 24.97], [-9.81, 13.81, 24.94], [1.81, 4.05, 26.82], [-7.91, 16.5, 26.74], [-0.11, 1.02, 28.74], [1.6, 2.71, 28.76], [-1.96, 4.55, 7.87], [0.0, 5.73, 7.14], [0.01, 7.0, 9.26], [-1.95, 2.78, 9.41], [-1.95, 4.15, 11.36], [0.0, 5.6, 11.3], [0.0, 7.0, 13.28], [-1.96, 2.78, 13.28], [-1.96, 4.12, 15.24], [0.0, 5.56, 15.24], [0.0, 7.0, 17.2], [-1.96, 2.78, 17.2], [-1.96, 4.12, 19.15], [0.0, 5.56, 19.15], [0.0, 7.0, 21.11], [-1.96, 2.78, 21.11], [-1.96, 4.12, 23.06], [0.0, 5.56, 23.06], [-0.06, 7.02, 24.99], [-2.01, 2.78, 25.05], [-1.96, 4.0, 27.11], [-0.08, 5.47, 26.86], [0.03, 6.86, 28.75], [-1.88, 2.48, 28.98], [-5.66, 5.51, 43.26], [-4.36, 9.03, 43.09], [-3.42, 6.72, 42.33], [-3.62, 10.84, 41.26], [-2.7, 8.52, 40.6], [-5.28, 6.52, 40.38], [-3.52, 11.07, 38.53], [-2.96, 7.97, 38.3], [-5.19, 6.74, 37.68], [-2.24, 9.77, 36.54], [-4.47, 8.55, 35.92], [-3.9, 5.44, 35.73], [-2.15, 9.99, 33.86], [-4.71, 7.96, 33.66], [-3.86, 5.62, 33.07], [-3.97, 9.8, 32.02], [-3.21, 7.41, 31.3], [-5.71, 5.48, 31.03], [-2.53, 4.4, 43.26], [-1.23, 7.92, 43.09], [-0.29, 5.61, 42.33], [-4.4, 4.17, 41.26], [0.43, 7.41, 40.6], [-2.15, 5.41, 40.38], [-4.3, 4.39, 38.53], [0.17, 6.85, 38.3], [-2.06, 5.62, 37.68], [-3.02, 3.1, 36.54], [-1.34, 7.43, 35.92], [-0.79, 4.32, 35.67], [-2.93, 3.28, 33.76], [-1.6, 6.88, 33.58], [-0.7, 4.56, 32.91], [-0.97, 8.7, 31.76], [0.03, 6.33, 31.11], [-2.62, 4.42, 30.95], [0.6, 3.29, 43.26], [1.9, 6.81, 43.09], [2.84, 4.5, 42.33], [-1.27, 3.06, 41.26], [-0.36, 0.73, 40.6], [0.97, 4.3, 40.38], [-1.17, 3.28, 38.53], [3.3, 5.74, 38.3], [1.07, 4.51, 37.68], [0.11, 1.99, 36.54], [1.79, 6.32, 35.92], [-9.39, 14.33, 35.67], [0.24, 2.23, 33.78], [1.55, 5.8, 33.53], [-9.23, 14.6, 32.91], [-1.65, 2.06, 31.72], [3.26, 5.34, 30.87], [0.73, 3.17, 30.99], [-8.01, 13.3, 43.26], [-10.62, 11.25, 43.09], [-5.77, 14.51, 42.33], [-9.88, 13.07, 41.26], [-8.96, 10.74, 40.6], [-7.63, 14.31, 40.38], [-9.78, 13.29, 38.53], [-9.22, 10.19, 38.3], [-7.53, 14.52, 37.68], [-8.5, 12.0, 36.54], [-10.73, 10.77, 35.92], [-6.26, 13.22, 35.69], [-8.38, 12.25, 33.88], [-7.05, 15.76, 33.64], [-6.11, 13.46, 32.93], [-10.24, 11.95, 31.93], [-9.33, 9.68, 30.99], [-8.0, 13.11, 31.14], [-4.88, 12.19, 43.26], [-7.49, 10.14, 43.09], [-6.55, 7.84, 42.33], [-6.75, 11.96, 41.26], [-5.83, 9.63, 40.6], [-4.5, 13.2, 40.38], [-6.65, 12.18, 38.53], [-6.09, 9.08, 38.3], [-4.4, 13.41, 37.68], [-5.37, 10.89, 36.54], [-7.6, 9.66, 35.92], [-3.13, 12.11, 35.69], [-5.26, 11.13, 33.88], [-7.84, 9.1, 33.65], [-6.94, 6.81, 32.96], [-7.12, 10.87, 31.96], [-6.13, 8.67, 31.09], [-4.87, 11.99, 31.03]], "relaxed_positions_A": [[-9.78, 10.11, 7.87], [-7.82, 11.29, 7.14], [-7.82, 12.56, 9.26], [-5.86, 13.91, 9.41], [-9.78, 9.71, 11.36], [-7.82, 11.16, 11.3], [-7.82, 12.56, 13.28], [-5.87, 13.9, 13.28], [-9.78, 9.68, 15.24], [-7.82, 11.12, 15.24], [-7.82, 12.56, 17.2], [-5.87, 13.9, 17.2], [-9.78, 9.68, 19.15], [-7.82, 11.12, 19.15], [-7.82, 12.56, 21.11], [-5.87, 13.9, 21.11], [-9.78, 9.68, 23.06], [-7.82, 11.12, 23.06], [-7.77, 12.59, 25.01], [-5.79, 13.91, 24.99], [-9.68, 9.87, 26.79], [-7.76, 11.32, 27.08], [-7.87, 13.11, 28.8], [-5.8, 14.25, 28.77], [-1.96, 10.11, 7.87], [-3.91, 5.73, 7.14], [-3.91, 7.0, 9.26], [-1.95, 8.34, 9.41], [-1.95, 9.71, 11.36], [-3.91, 5.6, 11.3], [-3.91, 7.0, 13.28], [-1.96, 8.34, 13.28], [-1.96, 9.68, 15.24], [-3.91, 5.56, 15.24], [-3.91, 7.0, 17.2], [-1.96, 8.34, 17.2], [-1.96, 9.68, 19.15], [-3.91, 5.56, 19.15], [-3.91, 7.0, 21.11], [-1.96, 8.34, 21.11], [-1.96, 9.68, 23.06], [-3.91, 5.56, 23.06], [-3.86, 7.01, 25.07], [-1.95, 8.41, 25.05], [-1.84, 9.74, 27.06], [-3.8, 5.59, 27.06], [-3.67, 7.13, 28.94], [-1.67, 8.45, 28.96], [-5.87, 10.11, 7.87], [-3.91, 11.29, 7.14], [-3.91, 12.56, 9.26], [-5.86, 8.34, 9.41], [-5.86, 9.71, 11.36], [-3.91, 11.16, 11.3], [-3.91, 12.56, 13.28], [-5.87, 8.34, 13.28], [-5.87, 9.68, 15.24], [-3.91, 11.12, 15.24], [-3.91, 12.56, 17.2], [-5.87, 8.34, 17.2], [-5.87, 9.68, 19.15], [-3.91, 11.12, 19.15], [-3.91, 12.56, 21.11], [-5.87, 8.34, 21.11], [-5.87, 9.68, 23.06], [-3.91, 11.12, 23.06], [-3.87, 12.53, 25.04], [-5.86, 8.35, 25.07], [-5.91, 9.72, 27.05], [-3.91, 11.07, 27.01], [-4.07, 12.63, 28.83], [-5.89, 8.17, 28.87], [1.96, 4.55, 7.87], [0.0, 0.17, 7.14], [0.01, 1.43, 9.26], [-9.78, 13.91, 9.41], [1.96, 4.15, 11.36], [0.0, 0.04, 11.3], [0.0, 1.44, 13.28], [1.96, 2.78, 13.28], [1.96, 4.12, 15.24], [0.0, 0.0, 15.24], [0.0, 1.44, 17.2], [1.96, 2.78, 17.2], [1.96, 4.12, 19.15], [0.0, 0.0, 19.15], [0.0, 1.44, 21.11], [1.96, 2.78, 21.11], [1.96, 4.12, 23.06], [0.0, 0.0, 23.06], [-0.08, 1.45, 24.97], [-9.81, 13.81, 24.94], [1.82, 4.04, 26.83], [-7.89, 16.49, 26.73], [-0.09, 1.03, 28.73], [1.61, 2.71, 28.79], [-1.96, 4.55, 7.87], [0.0, 5.73, 7.14], [0.01, 7.0, 9.26], [-1.95, 2.78, 9.41], [-1.95, 4.15, 11.36], [0.0, 5.6, 11.3], [0.0, 7.0, 13.28], [-1.96, 2.78, 13.28], [-1.96, 4.12, 15.24], [0.0, 5.56, 15.24], [0.0, 7.0, 17.2], [-1.96, 2.78, 17.2], [-1.96, 4.12, 19.15], [0.0, 5.56, 19.15], [0.0, 7.0, 21.11], [-1.96, 2.78, 21.11], [-1.96, 4.12, 23.06], [0.0, 5.56, 23.06], [-0.05, 7.02, 25.0], [-2.01, 2.78, 25.05], [-1.95, 3.98, 27.13], [-0.07, 5.47, 26.86], [0.02, 6.88, 28.76], [-1.87, 2.47, 29.0], [-5.69, 5.51, 43.31], [-4.38, 9.02, 43.14], [-3.45, 6.72, 42.38], [-3.64, 10.84, 41.31], [-2.73, 8.51, 40.66], [-5.31, 6.52, 40.43], [-3.54, 11.06, 38.58], [-2.99, 7.96, 38.35], [-5.21, 6.73, 37.73], [-2.27, 9.77, 36.59], [-4.5, 8.54, 35.97], [-3.92, 5.45, 35.79], [-2.17, 9.95, 33.89], [-4.72, 7.97, 33.69], [-3.87, 5.62, 33.12], [-3.97, 9.77, 31.99], [-3.19, 7.37, 31.31], [-5.72, 5.47, 31.07], [-2.56, 4.39, 43.31], [-1.26, 7.91, 43.14], [-0.32, 5.6, 42.38], [-4.43, 4.16, 41.31], [0.4, 7.4, 40.66], [-2.18, 5.4, 40.43], [-4.32, 4.39, 38.58], [0.14, 6.85, 38.35], [-2.08, 5.62, 37.73], [-3.05, 3.09, 36.59], [-1.37, 7.43, 35.97], [-0.81, 4.33, 35.75], [-2.96, 3.26, 33.82], [-1.62, 6.88, 33.64], [-0.73, 4.57, 32.99], [-0.95, 8.67, 31.82], [-0.0, 6.33, 31.12], [-2.61, 4.48, 31.03], [0.57, 3.28, 43.31], [1.87, 6.8, 43.14], [2.81, 4.49, 42.38], [-1.3, 3.05, 41.31], [-0.38, 0.73, 40.66], [0.95, 4.29, 40.43], [-1.19, 3.27, 38.58], [3.27, 5.73, 38.35], [1.05, 4.5, 37.73], [0.08, 1.98, 36.59], [1.76, 6.31, 35.97], [-9.42, 14.33, 35.75], [0.19, 2.2, 33.78], [1.53, 5.8, 33.58], [-9.28, 14.58, 32.98], [-1.69, 2.07, 31.78], [3.21, 5.34, 30.88], [0.67, 3.19, 31.08], [-8.03, 13.29, 43.31], [-10.64, 11.25, 43.14], [-5.8, 14.5, 42.38], [-9.9, 13.06, 41.31], [-8.99, 10.74, 40.66], [-7.66, 14.3, 40.43], [-9.8, 13.28, 38.58], [-9.24, 10.18, 38.35], [-7.56, 14.51, 37.73], [-8.53, 11.99, 36.59], [-10.76, 10.76, 35.97], [-6.28, 13.23, 35.77], [-8.42, 12.2, 33.88], [-7.09, 15.77, 33.67], [-6.13, 13.47, 32.99], [-10.29, 11.92, 31.9], [-9.34, 9.67, 30.97], [-8.01, 13.12, 31.21], [-4.9, 12.18, 43.31], [-7.51, 10.13, 43.14], [-6.58, 7.83, 42.38], [-6.77, 11.95, 41.31], [-5.86, 9.62, 40.66], [-4.53, 13.19, 40.43], [-6.67, 12.17, 38.58], [-6.12, 9.07, 38.35], [-4.43, 13.4, 37.73], [-5.4, 10.88, 36.59], [-7.63, 9.65, 35.97], [-3.15, 12.11, 35.77], [-5.29, 11.11, 33.88], [-7.83, 9.09, 33.67], [-6.95, 6.78, 33.03], [-7.16, 10.84, 31.93], [-6.14, 8.63, 31.14], [-4.86, 12.02, 31.1]], "largest_force_eV_per_A": 0.063}, "notes_on_the_results": {"warnings": ["TaAs₂ has few states at its Fermi level, which its faces, strain or doping can therefore move, and it's calculated without spin–orbit coupling."]}, "run_times": ["structure search with the learned potential PET-MAD and D3 (210 atoms): 362 s on 16 vCPUs (AMD EPYC).", "r²SCAN+rVV10 potentials and edges of a bulk crystal in our DFT code (4 atoms): 7 s on 16 vCPUs (Intel Xeon).", "HSE06 band edges of a bulk crystal in our DFT code (4 atoms): 6 s on 16 vCPUs (AMD EPYC).", "r²SCAN+rVV10 relaxation of a slab in our DFT code, 5 runs (90 to 210 atoms): 161 to 3,425 s each on 16 vCPUs (AMD EPYC).", "r²SCAN+rVV10 single point of a slab in our DFT code, 2 runs (210 atoms): 698 to 958 s each on 60 vCPUs (Intel Xeon).", "r²SCAN+rVV10 single point of a slab in our DFT code, 3 runs (90 to 120 atoms): 169 to 251 s each on 16 vCPUs (AMD EPYC)."]}